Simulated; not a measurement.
{"property": "cleavage", "host": "Al2O3", "host_structure": "corundum-type", "plane": "(1 0 -1 1)", "series": ["The cleavage of corundum-type Al2O3", "The cleavage of corundum-type crystals on (1 0 -1 1)"], "definition": "The work of separation is the energy to part the crystal at a cut, per unit area, and so is the sum of the two new faces' energies. The rigid one moves the two sides apart with no atom relaxed, and the traction is its slope with the opening. The cut is the one with the lowest relaxed work that was found in the plane's own cell, and the lowest work also counts any wider cell that was searched. Griffith's toughness is the stress intensity at which a sharp mode-I crack on this plane releases the lowest work, by anisotropic elasticity in plane strain. It is given as a range over the directions of the crack's front. It leaves out lattice trapping and plastic flow, so a ductile metal's real toughness is far higher. The z axis is the plane's normal, so a slab's upper face is (1 0 -1 1).", "method": "r²SCAN in VASP 6.6.1 (a patched build), on 40 atoms that are 15.7 Å thick, in a cell of 4.76 × 5.13 Å at 62°, with about 12.5 Å of vacuum once they're apart. The learned potential PET-MAD ranked 19 cuts of the plane's own cell, and searched the lowest for other forms, in 156 relaxations from shakes and bursts of heat. It searched 3 doubled cells likewise, for reconstructions and stepped cuts, in 3152 more. r²SCAN then relaxed the starts that are listed, and every value and structure here is DFT's. No atom was added or removed, and a reconstruction of a longer period would be missed. Forms in which N or O pairs as in a molecule were left out, where there was any other. Proposed forms in which a layer peels off were left out, since in a metastable crystal they begin another phase. So were clean faces on which the search's heat or hard shakes had put an atom on another element's site, or sunk one metal below another, which takes diffusion. The slab's middle, with 10 of its atoms, was held as in the crystal. The rest was relaxed on 9 k-points, and the energy is on 25 k-points, with Gaussian smearing of 0.07 eV and, where its faces differ, a dipole correction. A relaxation had that only if the slab has a gap and its two vacuum levels differ by over 1 eV. The closed cell has the same points in the plane, and its cut was opened by lengthening its third vector. All values are from plane waves to 600 eV and the PAW datasets Al and O_GW_new. Stresses were corrected for the basis's Pulay stress. Moments, parallel on each face, were tried on the atoms that lose bonds, in the rigid cut and in any low slab with a gap under 0.6 eV. A magnetic state is given if it's over 4 meV lower, so where moments are just setting in, a traction can be too high by a few per cent of the peak. PBEsol and r²SCAN+rVV10 repeated the key energies, and the traction at r²SCAN's peak, as single points on its structures, strained to their own lattices, but for r²SCAN+rVV10, which is on r²SCAN's. HSE06 repeated the relaxed work on the unstrained structures and 12 k-points, with r²SCAN's change to the finer mesh added. The other functionals had the starting moments of r²SCAN's magnetic states, and tried no others. Bader's charges are from critic2. Neighbours are listed out to 2.26 Å, or to 1.22 times the nearest one's distance if that is more, and gaps are those on the k-mesh. There is no spin–orbit coupling, zero-point motion or temperature.", "known_errors": "On the cases calculated so far, the main method missed its check against published measurements, most of them taken from abstracts or at second hand: Griffith's toughness was off by 31% (0.18 MPa√m) at the median of 37 measured planes of brittle crystals, and too low in 25, and the order was right in 92% of the pairs whose measurements differ by over 30%. The plane of lowest toughness was one that is seen to cleave most readily in 36 of 47 crystals. In a sample of planes, a finer k-mesh or a thicker slab moved the work by under 1%, but by 3% where a face reconstructs deeply. Single points in a second code, our DFT code, on the same structures gave most works within 2%, and all within about 4%. With dispersion a slab still attracts its images: twice the vacuum raised such functionals' works by up to 0.013 J/m², which is 3% of a layered crystal's. A harder search of the wider cells was then added wherever a wider form competes, except in metallic elements, but such a plane may have a still lower one. The traction is that of the cut of the lowest rigid work, and on the learned potential another cut's peak is over 10% lower in 4% of planes.", "rigid_work_of_separation_J_per_m2": {"r2SCAN": 7.5, "PBEsol": 7.1, "r2SCAN+rVV10": 7.96}, "relaxed_work_of_separation_J_per_m2": {"r2SCAN": 4.91, "PBEsol": 4.72, "r2SCAN+rVV10": 5.42, "HSE06": 4.54}, "relaxed_work_of_separation_in_a_wider_cell_J_per_m2": {"r2SCAN": 4.62, "PBEsol": 4.5, "r2SCAN+rVV10": 5.19, "HSE06": 4.19}, "agreement_on_the_lowest_work": "The methods span 1 J/m², or 22% of their mean size.", "peak_traction_GPa": {"r2SCAN": 53.9, "PBEsol": 50.6, "r2SCAN+rVV10": 55.0}, "agreement_on_the_traction": "The methods span 4.4 GPa, or 8% of their mean size.", "opening_at_the_peak_r2SCAN_ang": 0.51, "Griffith_toughness_r2SCAN_MPa_sqrt_m": [1.43, 1.44], "stiffness_along_the_normal_r2SCAN_GPa": 515, "cut": {"bonds_broken_in_the_cell": "2 Al–O of 1.86 Å, 4 Al–O of 1.97 Å", "outermost_atoms": "1 O on both faces", "gap_between_its_atomic_planes_ang": 0.44, "bonds_broken_per_nm2": 27.8, "rigid_work_per_broken_bond_r2SCAN_eV": 1.69}, "perfect_crystal_r2SCAN": {"space_group": "R-3c (167)", "conventional_cell_to_which_the_indices_refer": {"a_ang": 4.755, "c_ang": 12.986, "gamma": 120.0}, "gap_eV": 7.19, "atoms": [{"element": "O", "neighbours_ang": "2 Al at 1.855, 2 Al at 1.967", "bader_charge_e": -1.68}, {"element": "Al", "neighbours_ang": "3 O at 1.855, 3 O at 1.967", "bader_charge_e": 2.52}]}, "rigid_opening_r2SCAN": {"columns": ["opening_ang", "energy_J_per_m2", "traction_GPa", "gap_eV"], "rows": ["0 | 0.0 | -0.04 | 7.19", "0.15 | 0.264 | 32.0 | 6.87", "0.3 | 0.878 | 47.8 | 6.39", "0.45 | 1.646 | 53.5 | 5.85", "0.51 | 1.968 | 53.9 | 5.62", "0.6 | 2.451 | 53.2 | 5.28", "0.8 | 3.466 | 47.9 | 4.57", "1.05 | 4.545 | 38.5 | 3.8", "1.4 | 5.661 | 25.9 | 2.98", "1.9 | 6.609 | 13.3 | 2.27", "2.6 | 7.196 | 4.87 | 1.86", "3.6 | 7.444 | 1.06 | 1.79", "apart | 7.505 | – | 1.97"]}, "starts_on_the_coarser_mesh_r2SCAN": [{"start": "the rigid cut", "cut": {"bonds_broken_in_the_cell": "4 Al–O of 1.86 Å, 4 Al–O of 1.97 Å", "outermost_atoms": "1 O on both faces", "shape": "the sides interlock by 1.20 Å"}, "work_J_per_m2": 5.29, "ended": "with atoms on other sites"}, {"start": "the rigid cut", "work_J_per_m2": 4.91, "ended": "as the one given"}, {"start": "another start's end, with its atoms renumbered", "work_J_per_m2": 5.29}, {"start": "a shake of the best", "work_J_per_m2": 4.91}, {"start": "the potential's lowest", "cells": 2, "cut": "another, which is stepped", "work_J_per_m2": 4.62, "ended": "as the one given"}, {"start": "a shake of the best", "cells": 2, "cut": "another, which is stepped", "work_J_per_m2": 4.62}], "relaxed_slab_r2SCAN": {"slab_gap_eV": 4.66, "ionisation_energy_of_the_highest_filled_level_which_may_be_a_surface_state_eV": 7.45, "outermost_atoms_of_either_face": [{"element": "O", "depth_ang": 0.0, "moved_outwards_ang": 0.13, "moved_sideways_ang": 0.32, "neighbours_ang": "1 Al at 1.705, 1 Al at 1.728", "bader_charge_e": -1.61}, {"element": "Al", "depth_ang": 0.72, "moved_outwards_ang": -0.23, "moved_sideways_ang": 0.05, "neighbours_ang": "1 O at 1.705, 1 O at 1.768, 1 O at 1.811, 1 O at 1.826", "bader_charge_e": 2.47}, {"element": "O", "depth_ang": 0.82, "moved_outwards_ang": 0.07, "moved_sideways_ang": 0.24, "neighbours_ang": "1 Al at 1.768, 1 Al at 1.821, 1 Al at 1.921", "bader_charge_e": -1.66}, {"element": "Al", "depth_ang": 1.14, "moved_outwards_ang": 0.15, "moved_sideways_ang": 0.44, "neighbours_ang": "1 O at 1.728, 2 O at 1.816, 1 O at 1.846", "bader_charge_e": 2.48}, {"element": "O", "depth_ang": 1.45, "moved_outwards_ang": 0.2, "moved_sideways_ang": 0.23, "neighbours_ang": "2 Al at 1.811, 1 Al at 1.990", "bader_charge_e": -1.68}], "structure": {"cell_ang": [[4.755, 0.0, 0.0], [2.378, 4.541, 0.0], [0.0, 0.0, 27.8]], "atoms_ang": ["O 1.372 -4.522 6.120", "Al 2.334 -0.604 6.838", "O 3.526 -6.453 6.940", "Al 2.084 -3.440 7.264", "O 3.845 -3.735 7.573", "O 0.773 -5.858 8.307", "Al 2.353 -6.718 8.438", "O 1.364 -3.476 8.963", "Al 2.379 -9.274 9.488", "O 3.096 -5.488 9.697", "O 4.002 -3.107 10.155", "Al 4.744 0.684 10.511", "O 5.690 -5.127 10.976", "Al 4.750 -1.855 11.315", "O 6.400 -2.619 11.678", "O 3.106 -4.764 12.138", "Al 4.755 -5.533 12.499", "O 3.834 -2.253 12.899", "Al 4.755 -8.054 13.299", "O 5.484 -4.282 13.659", "O 6.405 -1.871 14.101", "Al 7.133 1.901 14.462", "O 8.054 -3.901 14.862", "Al 7.133 -0.620 15.261", "O 8.783 -1.389 15.622", "O 5.489 -3.534 16.083", "Al 7.139 -4.299 16.446", "O 6.198 -1.027 16.784", "Al 7.144 -6.837 17.249", "O 7.886 -3.046 17.606", "O 8.793 -0.665 18.063", "Al 9.509 3.120 18.273", "O 10.525 -2.677 18.798", "Al 9.535 0.565 19.323", "O 11.115 -0.295 19.454", "O 8.043 -2.418 20.188", "Al 9.804 -2.713 20.497", "O 8.362 0.300 20.821", "Al 9.554 -5.549 20.923", "O 10.517 -1.632 21.641"]}}, "slab_in_the_wider_cell_r2SCAN": {"cell": "5.13 × 8.46 Å at 95°", "sort": "a stepped cut, which shares the atoms otherwise between the sides", "slab_gap_eV": 4.66, "ionisation_energy_of_the_highest_filled_level_which_may_be_a_surface_state_eV": 7.78, "outermost_atoms_of_either_face": [{"element": "O", "depth_ang": 0.0, "neighbours_ang": "1 Al at 1.689, 1 Al at 1.733", "bader_charge_e": -1.63}, {"element": "O", "depth_ang": 0.17, "neighbours_ang": "1 Al at 1.702, 1 Al at 1.716", "bader_charge_e": -1.61}, {"element": "Al", "depth_ang": 0.63, "neighbours_ang": "1 O at 1.702, 1 O at 1.733, 1 O at 1.802, 1 O at 1.859", "bader_charge_e": 2.48}, {"element": "Al", "depth_ang": 0.74, "neighbours_ang": "2 O at 1.694, 1 O at 1.745", "bader_charge_e": 2.47}, {"element": "O", "depth_ang": 1.04, "neighbours_ang": "1 Al at 1.679, 1 Al at 1.699", "bader_charge_e": -1.62}], "structure": {"cell_ang": [[2.378, -4.541, 0.0], [7.133, 4.541, 0.0], [0.0, 0.0, 29.4]], "atoms_ang": ["O 3.313 -6.319 9.796", "O 8.149 -6.448 9.727", "Al 0.375 -3.742 7.170", "Al 7.049 -3.215 10.217", "O 4.056 -3.867 10.533", "O 8.740 -3.828 10.541", "O -2.508 -6.613 6.596", "O 4.271 -8.285 6.429", "Al 2.401 -6.759 11.313", "Al 5.772 -7.692 7.062", "O -0.593 -5.039 7.821", "O 3.977 -4.660 7.857", "Al 0.157 -10.341 8.080", "Al 4.943 -10.128 8.267", "O 1.847 -6.877 7.470", "O 5.529 -6.733 8.636", "O 1.507 -4.351 9.040", "O 6.536 -4.386 8.999", "Al 2.530 -0.559 9.335", "Al 7.069 -0.555 9.512", "O 5.676 -5.146 13.701", "O 10.432 -5.146 13.701", "Al 2.390 -3.069 10.084", "Al 9.511 -1.865 14.101", "O 6.405 -2.634 14.462", "O 11.160 -2.634 14.462", "O 0.725 -6.036 10.920", "O 5.510 -5.990 11.002", "Al 4.755 -5.534 15.265", "Al 7.120 -6.787 11.318", "O 1.451 -3.506 11.713", "O 6.200 -3.498 11.769", "Al 2.388 -9.282 12.163", "Al 7.120 -9.301 12.131", "O 3.095 -5.527 12.506", "O 7.877 -5.524 12.480", "O 4.027 -3.116 12.941", "O 8.782 -3.116 12.941", "Al 4.755 0.656 13.302", "Al 9.511 0.656 13.302", "O 8.059 -3.893 17.652", "O 12.822 -3.900 17.596", "Al 4.755 -1.865 14.101", "Al 11.901 -0.612 18.047", "O 8.786 -1.362 18.446", "O 13.511 -1.409 18.364", "O 3.106 -4.765 14.904", "O 7.861 -4.765 14.904", "Al 7.121 -4.329 19.281", "Al 9.511 -5.534 15.265", "O 3.834 -2.253 15.664", "O 8.589 -2.253 15.664", "Al 4.755 -8.054 16.064", "Al 9.511 -8.054 16.064", "O 5.483 -4.282 16.425", "O 10.239 -4.282 16.425", "O 6.415 -1.871 16.859", "O 11.144 -1.874 16.885", "Al 7.123 1.883 17.202", "Al 11.902 1.903 17.235", "O 10.104 -2.359 21.545", "O 15.044 -2.739 21.509", "Al 7.109 -0.640 18.053", "Al 13.249 0.294 22.304", "O 12.019 -0.786 22.769", "O 14.750 0.886 22.937", "O 5.455 -3.532 18.833", "O 10.281 -3.571 18.825", "Al 9.135 -3.657 22.196", "Al 11.972 -4.183 19.149", "O 6.197 -1.080 19.570", "O 10.872 -0.951 19.639", "Al 6.980 -6.840 20.031", "Al 11.952 -6.844 19.854", "O 8.004 -3.048 20.326", "O 12.485 -3.013 20.367", "O 7.664 -0.521 21.896", "O 13.493 -0.665 20.730", "Al 9.354 2.943 21.286", "Al 14.078 2.729 21.098"]}}, "run_times": ["r²SCAN relaxation of the crystal, in VASP (10 atoms): 215 s on 32 vCPUs (Intel Xeon).", "a search of cuts and their faces on the learned potential PET-MAD (40 atoms): 491 s on 16 vCPUs (AMD EPYC).", "r²SCAN relaxation of a slab, in VASP, 5 runs (40 to 80 atoms): 642 to 3,473 s each on 32 vCPUs (AMD EPYC, Intel Xeon).", "r²SCAN relaxation of a slab, from a shake, in VASP, 2 runs (40 to 80 atoms): 530 to 2,192 s each on 32 vCPUs (AMD EPYC).", "r²SCAN single point of a slab, in VASP, 9 runs (40 to 80 atoms): 170 to 1,326 s each on 32 vCPUs (AMD EPYC, Intel Xeon).", "r²SCAN single point of the closed cell, in VASP, 2 runs (40 atoms): 66 to 111 s each on 32 vCPUs (AMD EPYC).", "r²SCAN single point of a partly opened cut, in VASP, 11 runs (40 atoms): 131 to 267 s each on 32 vCPUs (AMD EPYC, Intel Xeon).", "PBEsol relaxation of the crystal, in VASP (10 atoms): 32 s on 32 vCPUs (AMD EPYC).", "PBEsol single point of the closed cell, in VASP (40 atoms): 50 s on 32 vCPUs (AMD EPYC).", "PBEsol single point of a slab, in VASP, 4 runs (40 to 80 atoms): 191 to 865 s each on 32 vCPUs (AMD EPYC).", "PBEsol single point of a partly opened cut, in VASP (40 atoms): 107 s on 32 vCPUs (AMD EPYC).", "r²SCAN+rVV10 single point of the closed cell, in VASP (40 atoms): 72 s on 32 vCPUs (AMD EPYC).", "r²SCAN+rVV10 single point of a slab, in VASP, 4 runs (40 to 80 atoms): 270 to 914 s each on 32 vCPUs (AMD EPYC, Intel Xeon).", "r²SCAN+rVV10 single point of a partly opened cut, in VASP (40 atoms): 218 s on 32 vCPUs (AMD EPYC).", "HSE06 single point of the closed cell, in VASP (40 atoms): 1,440 s on 32 vCPUs (AMD EPYC).", "HSE06 single point of a slab, in VASP, 3 runs (40 to 80 atoms): 2,398 to 7,568 s each on 32 vCPUs (AMD EPYC, Intel Xeon).", "a search of faces in a wider cell on the learned potential PET-MAD, 6 runs (80 atoms): 1,974 to 8,565 s each on 16 vCPUs (AMD EPYC).", "r²SCAN phonons and stiffness of the unstrained crystal, in VASP (20 atoms): 1,022 s on 32 vCPUs (AMD EPYC)."]}